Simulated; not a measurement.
{"formula": "Sr4PtTi3O12", "space_group": "P4/m", "property": "Bader charges", "method": {"name": "r²SCAN, with Bader's analysis of the density", "program": "our DFT code", "known_error": "In our tests on over 100 crystals, our DFT code's and VASP's mean charges of an element differed by 0.01 e in the median, and by about 0.3 e at most, in perchlorates, where our DFT code's match a calculation with all the electrons."}, "notes": ["Sites are numbered by element in the order of the structure's list, and are given only where an element's atoms differ by 0.05 e or more.", "A Bader charge is not an oxidation state: in a salt it's usually smaller, and in an alloy it also counts how the atoms share the space.", "Our own script averages the atoms' charges, and gives any maximum of the density on a bond between two like atoms of a non-metal or metalloid to those atoms.", "The values leave out spin–orbit coupling.", "The remaining notes are on the crystal's structure and ground state.", "In our tests on compounds of Rh, Ir, Pd, Pt or Au with oxygen or a halogen, the gap in r²SCAN was typically 30 to 50% narrower than HSE06's, which may itself be too wide."], "structure": {"cell": {"a": 5.524, "c": 7.861}, "sites": [["Sr", "4i", 0, 0.5, 0.2533], ["Pt", "1a", 0, 0, 0], ["Ti", "1b", 0, 0, 0.5], ["Ti", "1c", 0.5, 0.5, 0], ["Ti", "1d", 0.5, 0.5, 0.5], ["O", "2g", 0, 0, 0.2536], ["O", "2h", 0.5, 0.5, 0.2508], ["O", "4j", 0.2194, 0.2879, 0], ["O", "4k", 0.2347, 0.7345, 0.5]], "relaxed_in": "r²SCAN", "starting_structure": "a guess, made by putting other elements into another crystal's structure, and relaxing or resizing it with learned potentials"}, "values": {"mean_charges_e": {"Sr": 1.63, "Pt": 1.67, "Ti": 2.32, "O": -1.26}, "charges_of_unlike_sites_e": {"O1": -1.21, "O2": -1.33, "O3": -1.2, "O4": -1.33}, "mean_basin_volumes_Å3": {"Sr": 15.4, "Pt": 11.7, "Ti": 6.7, "O": 12.2}}, "ground_state": {"method": "r²SCAN", "program": "our DFT code", "energy_above_hull_meV_per_atom": 0, "magnetic_order": "none"}, "notes_on_the_results": {"notes": ["The remaining notes are on the crystal's structure and ground state.", "The crystal's relaxation began in space group P-1 with 20 atoms in the primitive cell, and ended within 0.03 Å of the higher symmetry of space group P4/m."]}, "run_times": {"this_property": ["Our DFT code, r²SCAN single point with Bader charges (20 atoms, 150 k-points): 16 s on 16 vCPUs (AMD EPYC)."]}}